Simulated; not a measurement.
{"series": "Adsorption of Ru(EtCp)2 on bixbyite Y₂O₃(111)", "what_changes": "how the surface is ended", "about": "These values are gathered from the members' own records, and the series may have further members that aren't given here. A pair of members is compared in the methods that have both. The methods disagree on it if two put it in opposite orders, each by more than any stated margin, and it's otherwise too close to tell if one is within that margin. Signs are counted likewise. A percentage is null where the mean size is within the margin. Agreement between methods doesn't show that they're right.", "quantities": [{"quantity": "adsorption energy, in eV", "methods_and_checks": ["Plane-wave PAW DFT, with one adsorbate in a periodic slab's cell. A learned potential proposed the poses, r²SCAN+rVV10 relaxed the best, and the other functionals took its lowest structure, which they relaxed again on metals and left as it was elsewhere, so another form may be lower in them. Each value is for the lowest structure found in which the adsorbate stays whole, counted from the clean slab and the free adsorbate, and is negative for binding. A member that reacted in every start, or in effect in its lowest structure, is missing. Reactions weren't searched for and no barrier was calculated, so a member with no remark on a lower product may be only metastable too. Members can also differ in their cell, as each one's coverage shows, and unlike surfaces in their slab's thickness and in how fully they're ended."], "members": [{"member": "bare bixbyite Y₂O₃(111)", "note": "0.5 per nm²; C bonded to the surface's Y at 2.99 Å; its class is unchecked against measurements", "r²SCAN+rVV10": -1.41, "rev-vdW-DF2": -1.17, "RPBE-D3": -1.23, "HSE06-D3": -1.61, "ωB97M-V": -1.48}, {"member": "fluorinated bixbyite Y₂O₃(111), with 3.1 bridging F per nm²", "note": "0.5 per nm²; C bonded to the surface's Y at 3.04 Å; its class is unchecked against measurements", "r²SCAN+rVV10": -1.32, "rev-vdW-DF2": -1.1, "RPBE-D3": -1.21, "HSE06-D3": -1.58, "ωB97M-V": -1.37}, {"member": "hydroxylated bixbyite Y₂O₃(111), with 3.1 bridging OH per nm²", "note": "0.5 per nm²; C partly bonded to the surface's Y at 3.07 Å; its class is unchecked against measurements", "r²SCAN+rVV10": -1.19, "rev-vdW-DF2": -0.95, "RPBE-D3": -1.12, "HSE06-D3": -1.42, "ωB97M-V": -1.25}], "agreement": {"margin": 0.05, "all methods": {"on_each_member's_sign": {"agree": 3, "disagree": 0}, "on_each_pair's_order": {"agree": 2, "disagree": 0, "too_close_to_tell": 1}}, "rev-vdW-DF2 against r²SCAN+rVV10": {"on_each_member's_sign": {"agree": 3, "disagree": 0}, "on_each_pair's_order": {"agree": 3, "disagree": 0}, "mean_difference": 0.233, "mean_absolute_difference_as_percent_of_the_mean_size": 17.9, "mean_absolute_difference_in_changes_between_members_as_percent_of_their_mean_size": 9.1}, "RPBE-D3 against r²SCAN+rVV10": {"on_each_member's_sign": {"agree": 3, "disagree": 0}, "on_each_pair's_order": {"agree": 2, "disagree": 0, "too_close_to_tell": 1}, "mean_difference": 0.12, "mean_absolute_difference_as_percent_of_the_mean_size": 9.2, "mean_absolute_difference_in_changes_between_members_as_percent_of_their_mean_size": 50.0}, "HSE06-D3 against r²SCAN+rVV10": {"on_each_member's_sign": {"agree": 3, "disagree": 0}, "on_each_pair's_order": {"agree": 2, "disagree": 0, "too_close_to_tell": 1}, "mean_difference": -0.23, "mean_absolute_difference_as_percent_of_the_mean_size": 17.6, "mean_absolute_difference_in_changes_between_members_as_percent_of_their_mean_size": 27.3}, "ωB97M-V against r²SCAN+rVV10": {"on_each_member's_sign": {"agree": 3, "disagree": 0}, "on_each_pair's_order": {"agree": 3, "disagree": 0}, "mean_difference": -0.06, "mean_absolute_difference_as_percent_of_the_mean_size": 4.6, "mean_absolute_difference_in_changes_between_members_as_percent_of_their_mean_size": 9.1}}}]}